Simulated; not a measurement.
{"series": "Ordered monolayers: R = butyl; bare Pt(111); 3.75 molecules per nm²", "what_changes": "the head", "about": "These values are gathered from the members' own records, and the series may have further members that aren't given here. A pair of members is compared in the methods that have both. The methods disagree on it if two put it in opposite orders, each by more than any stated margin, and it's otherwise too close to tell if one is within that margin. Signs are counted likewise. A percentage is null where the mean size is within the margin. Agreement between methods doesn't show that they're right.", "quantities": [{"quantity": "the energy of the equation, per molecule, in eV", "methods_and_checks": ["Plane-wave PAW DFT in VASP 6.6.1, at 0 K with no vibrations. rev-vdW-DF2 relaxed the structures, and r²SCAN+rVV10, optB88-vdW and BEEF-vdW are single points on those. These calculations missed our marks against measured monolayers, as their changes of work function are off by 69 to 87%, mostly too negative, and their energies are unchecked. A second, harder search of 55 random layers found a packing over 0.1 eV lower for 3 of them, by up to 0.3 eV (16%). It moved their changes of work function, which depend strongly on the packing, by about 0.14 eV (12%) on average, and by up to 1.6 eV."], "members": [{"member": "R–COOH → RCOO* + ½ H₂", "rev-vdW-DF2": -0.57, "r²SCAN+rVV10": -0.73, "optB88-vdW": -0.76, "BEEF-vdW": -0.08}, {"member": "R–C≡CH → RCC* + ½ H₂", "rev-vdW-DF2": -1.54, "r²SCAN+rVV10": -1.79, "optB88-vdW": -1.47, "BEEF-vdW": -0.91}, {"member": "R–NH₂ → RNH₂*", "rev-vdW-DF2": -1.38, "r²SCAN+rVV10": -1.54, "optB88-vdW": -1.48, "BEEF-vdW": -0.83}, {"member": "R–OH → RO* + ½ H₂", "rev-vdW-DF2": 0.05, "r²SCAN+rVV10": -0.03, "optB88-vdW": -0.08, "BEEF-vdW": 0.47}, {"member": "R–PO(OH)₂ → RPO₃* + H₂", "rev-vdW-DF2": -0.08, "r²SCAN+rVV10": -0.28, "optB88-vdW": -0.25, "BEEF-vdW": 0.45}, {"member": "R–PO(OH)₂ → RPO₃H* + ½ H₂", "rev-vdW-DF2": -1.11, "r²SCAN+rVV10": -1.32, "optB88-vdW": -1.35, "BEEF-vdW": -0.57}, {"member": "R–SH → RS* + ½ H₂", "rev-vdW-DF2": -1.86, "r²SCAN+rVV10": -2.03, "optB88-vdW": -1.88, "BEEF-vdW": -1.31}, {"member": "R–SO₃H → RSO₃* + ½ H₂", "rev-vdW-DF2": -0.72, "r²SCAN+rVV10": -0.91, "optB88-vdW": -0.94, "BEEF-vdW": -0.25}], "agreement": {"margin": 0.1, "all methods": {"on_each_member's_sign": {"agree": 5, "disagree": 1, "too_close_to_tell": 2}, "on_each_pair's_order": {"agree": 26, "disagree": 0, "too_close_to_tell": 2}}, "r²SCAN+rVV10 against rev-vdW-DF2": {"on_each_member's_sign": {"agree": 6, "disagree": 0, "too_close_to_tell": 2}, "on_each_pair's_order": {"agree": 28, "disagree": 0}, "mean_difference": -0.177, "mean_absolute_difference_as_percent_of_the_mean_size": 19.4, "mean_absolute_difference_in_changes_between_members_as_percent_of_their_mean_size": 6.7}, "optB88-vdW against rev-vdW-DF2": {"on_each_member's_sign": {"agree": 6, "disagree": 0, "too_close_to_tell": 2}, "on_each_pair's_order": {"agree": 27, "disagree": 0, "too_close_to_tell": 1}, "mean_difference": -0.125, "mean_absolute_difference_as_percent_of_the_mean_size": 15.6, "mean_absolute_difference_in_changes_between_members_as_percent_of_their_mean_size": 14.8}, "BEEF-vdW against rev-vdW-DF2": {"on_each_member's_sign": {"agree": 5, "disagree": 0, "too_close_to_tell": 3}, "on_each_pair's_order": {"agree": 26, "disagree": 0, "too_close_to_tell": 2}, "mean_difference": 0.522, "mean_absolute_difference_as_percent_of_the_mean_size": 57.2, "mean_absolute_difference_in_changes_between_members_as_percent_of_their_mean_size": 8.8}}}, {"quantity": "the change of work function, in eV", "methods_and_checks": ["Plane-wave PAW DFT in VASP 6.6.1, at 0 K with no vibrations. rev-vdW-DF2 relaxed the structures, and r²SCAN+rVV10, optB88-vdW and BEEF-vdW are single points on those. These calculations missed our marks against measured monolayers, as their changes of work function are off by 69 to 87%, mostly too negative, and their energies are unchecked. A second, harder search of 55 random layers found a packing over 0.1 eV lower for 3 of them, by up to 0.3 eV (16%). It moved their changes of work function, which depend strongly on the packing, by about 0.14 eV (12%) on average, and by up to 1.6 eV."], "members": [{"member": "R–COOH → RCOO* + ½ H₂", "rev-vdW-DF2": -1.6, "r²SCAN+rVV10": -1.59, "optB88-vdW": -1.56, "BEEF-vdW": -1.44}, {"member": "R–C≡CH → RCC* + ½ H₂", "rev-vdW-DF2": -2.33, "r²SCAN+rVV10": -2.36, "optB88-vdW": -2.3, "BEEF-vdW": -2.17}, {"member": "R–NH₂ → RNH₂*", "rev-vdW-DF2": -3.16, "r²SCAN+rVV10": -3.2, "optB88-vdW": -3.15, "BEEF-vdW": -3.07}, {"member": "R–OH → RO* + ½ H₂", "rev-vdW-DF2": -1.03, "r²SCAN+rVV10": -0.95, "optB88-vdW": -0.97, "BEEF-vdW": -0.83}, {"member": "R–PO(OH)₂ → RPO₃* + H₂", "rev-vdW-DF2": -1.43, "r²SCAN+rVV10": -1.33, "optB88-vdW": -1.37, "BEEF-vdW": -1.2}, {"member": "R–PO(OH)₂ → RPO₃H* + ½ H₂", "rev-vdW-DF2": -1.8, "r²SCAN+rVV10": -1.76, "optB88-vdW": -1.76, "BEEF-vdW": -1.62}, {"member": "R–SH → RS* + ½ H₂", "rev-vdW-DF2": -2.08, "r²SCAN+rVV10": -2.06, "optB88-vdW": -2.06, "BEEF-vdW": -1.92}, {"member": "R–SO₃H → RSO₃* + ½ H₂", "rev-vdW-DF2": -0.26, "r²SCAN+rVV10": -0.18, "optB88-vdW": -0.2, "BEEF-vdW": -0.06}], "agreement": {"margin": 0.3, "all methods": {"on_each_member's_sign": {"agree": 7, "disagree": 0, "too_close_to_tell": 1}, "on_each_pair's_order": {"agree": 24, "disagree": 0, "too_close_to_tell": 4}}, "r²SCAN+rVV10 against rev-vdW-DF2": {"on_each_member's_sign": {"agree": 7, "disagree": 0, "too_close_to_tell": 1}, "on_each_pair's_order": {"agree": 24, "disagree": 0, "too_close_to_tell": 4}, "mean_difference": 0.0325, "mean_absolute_difference_as_percent_of_the_mean_size": 2.9, "mean_absolute_difference_in_changes_between_members_as_percent_of_their_mean_size": 6.1}, "optB88-vdW against rev-vdW-DF2": {"on_each_member's_sign": {"agree": 7, "disagree": 0, "too_close_to_tell": 1}, "on_each_pair's_order": {"agree": 24, "disagree": 0, "too_close_to_tell": 4}, "mean_difference": 0.04, "mean_absolute_difference_as_percent_of_the_mean_size": 2.3, "mean_absolute_difference_in_changes_between_members_as_percent_of_their_mean_size": 2.2}, "BEEF-vdW against rev-vdW-DF2": {"on_each_member's_sign": {"agree": 7, "disagree": 0, "too_close_to_tell": 1}, "on_each_pair's_order": {"agree": 24, "disagree": 0, "too_close_to_tell": 4}, "mean_difference": 0.173, "mean_absolute_difference_as_percent_of_the_mean_size": 10.1, "mean_absolute_difference_in_changes_between_members_as_percent_of_their_mean_size": 4.6}}}]}